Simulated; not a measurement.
{"material": "P6₃mc BeO(0001)A on P4₂/m La₂Pd₂O₅(110)", "family": "junctions of semiconductors and insulators", "design": {"substrate": "La2Pd2O5", "film": "BeO", "fit": 1}, "method": "One abrupt interface between two stoichiometric slabs in vacuum, at 0 K, with the film strained to the substrate. Indices are on the axes of each space group's standard setting. Each crystal was relaxed beforehand in r²SCAN+rVV10 in VASP. The learned potential PET-MAD ranked its faces and endings, and with D3 chose the arrangement, and but for magnetic metals and some other magnets set the film's thinning and inner displacements and each slab's far face, which DFT holds as they are. r²SCAN+rVV10 in our DFT code (PAW, 480 eV, dipole correction) relaxed up to 6 Å on each side of the interface, and the same atoms of each slab alone, for up to three pairs of endings. The values are those of the pair with the highest work of separation less the cost of its two cuts, which is the potential's less what the bare slabs gain in DFT. Band edges are those of the unstrained bulk crystals in HSE06, plus any spin–orbit shift from r²SCAN in VASP, lined up by the atoms' potentials in each slab's middle, and followed to the interface along any field there.", "check_against_measurements": {"summary": "The valence offsets were compared with published measurements on 103 pairs, whatever face was measured, and the conduction offsets on 40, many of them derived from measured gaps. They were 0.91 and 0.93 eV off (root mean square). Half of the valence offsets were within 0.38 eV, but 19 missed by over 1 eV, and the worst by 3.9 eV. Sorted afterwards, those with a face that is said to be made neutral by a partly filled plane, or with a warning of a field, did no better than predicting no change, and those with a gap of over 6 eV were about 1.2 eV off. The work and the dipole are unchecked. About a fifth of the library was added after this comparison: most of its magnets, ordered alloys and semimetals, every crystal of over 24 atoms, and those with Pr, Nd or a noble gas.", "properties": {"valence offset": {"bar": "missed, with a mean error in a change of 0.92 eV, against a bar of 0.35 and 1.76 for predicting no change", "least_change_taken_as_resolved": "0.95 eV"}, "conduction offset": {"bar": "missed, with a mean error in a change of 0.70 eV, against a bar of 0.35 and 1.42 for predicting no change", "least_change_taken_as_resolved": "0.95 eV"}}}, "warnings": ["Nothing tests how far the two crystals would react in time, or whether this interface could be grown. Other faces, endings or oxygen contents can give very different values."], "caution": "Some of these results are doubtful; see the notes after them.", "substrate": {"formula": "La2Pd2O5", "space_group": "P4_2/m", "lattice_lengths_A": [6.678, 6.678, 5.611], "face": "(110)", "cells_in_the_ending": 1, "outer_planes_before_relaxing": "La, O₂ at 1.1 Å, Pd at 1.6 Å, LaO₂ at 2.1 Å", "on_the_relaxed_bare_face": "each element's outermost atom lies at a depth of 0.0 Å for La, 0.6 Å for O and 1.1 Å for Pd", "hse06_gap_eV": 2.86, "r2scan_rvv10_gap_without_spin_orbit_coupling_eV": 1.48, "spin_orbit_coupling_included": true, "bare_ionisation_energy_eV": 2.99, "bare_electron_affinity_eV": 0.13}, "film": {"formula": "BeO", "space_group": "P6_3mc", "lattice_lengths_A": [2.689, 2.689, 4.366], "face": "(0001)A", "cells_in_the_ending": 4, "outer_planes_before_relaxing": "Be₃, O₄ at 0.5 Å, Be₄ at 2.2 Å, O₄ at 2.7 Å", "on_the_relaxed_bare_face": "each element's outermost atom lies at a depth of 0.0 Å for Be and 0.1 Å for O", "note": "The lattice lengths are the unstrained crystal's, and the bare levels the strained film's.", "hse06_gap_eV": 9.59, "r2scan_rvv10_gap_without_spin_orbit_coupling_eV": 8.51, "spin_orbit_coupling_included": false, "bare_ionisation_energy_eV": 7.74, "bare_electron_affinity_eV": -1.85}, "fit": "8 cells of BeO(0001)A on 1 of La₂Pd₂O₅(110), with [11-20] along [001], in 53.0 Å² and 234 atoms; the film is strained by +4.3% and +1.4% in the plane and −0.9% along its normal", "values": {"valence_offset_eV": -3.16, "conduction_offset_eV": 3.58, "work_of_separation_J_per_m2": 1.6, "shortest_distance_across_A": 1.64, "interface_dipole_eV": 1.59, "alignment": "straddling (type I), with the lower conduction edge in La₂Pd₂O₅ and the higher valence edge in La₂Pd₂O₅"}, "standard_errors": {"valence_offset_eV": 0.25, "conduction_offset_eV": 0.25, "interface_dipole_eV": 0.25}, "definitions": {"valence_offset_eV": "The film's valence edge less the substrate's.", "conduction_offset_eV": "The film's conduction edge less the substrate's.", "work_of_separation_J_per_m2": "The energy to part the interface into two relaxed slabs, with the film still strained.", "shortest_distance_across_A": "The shortest distance between an atom of the substrate and one of the film.", "interface_dipole_eV": "How far joining raises the film's levels against the substrate's, from where a common vacuum level puts them.", "standard_errors": "Rough allowances for tied endings, a field in a slab, charge in r²SCAN's bands or a semimetal's gap on the k-mesh. They aren't statistical, and leave out the method's own error."}, "search": ["the learned potential PET-MAD, with D3's dispersion, relaxed 64 placings of 4 pairs of endings, and has a work of separation of 1.94 J/m² for this one", "La₂Pd₂O₅ ends, before relaxing and in one cell of its face, in La, O₂ at 1.1 Å, Pd at 1.6 Å, LaO₂ at 2.1 Å", "BeO(0001)A is made neutral by a partly filled outer plane, and ends, before relaxing and in 4 cells of its face, in Be₃, O₄ at 0.5 Å, Be₄ at 2.2 Å, O₄ at 2.7 Å"], "other_endings": ["in the same DFT with La₂Pd₂O₅ ending in LaO₂, Pd at 0.5 Å, LaO₂ at 1.0 Å, Pd at 1.4 Å, which ranks 0.14 J/m² behind: valence offset −2.65 eV, conduction offset +4.09 eV, dipole +0.24 eV and work of separation 1.47 J/m², with a bare ionisation energy of 4.85 eV for La₂Pd₂O₅ and Be–O nearest across (its joined cell's furthest atom, of Be, moved 0.71 Å; less sure, for a field in a slab and states deep in a bare slab's gap)", "in the same DFT with La₂Pd₂O₅ ending in LaO₂, Pd at 0.5 Å, LaO₂ at 1.0 Å, Pd at 1.4 Å and BeO ending in O, Be₄ at 1.7 Å, O₄ at 2.2 Å, which ranks 0.37 J/m² behind: valence offset −3.68 eV, conduction offset +3.06 eV, dipole +0.95 eV and work of separation 1.70 J/m², with a bare ionisation energy of 4.85 eV for La₂Pd₂O₅, a bare ionisation energy of 9.48 eV for BeO and Be–O nearest across (its joined cell's furthest atom, of O, moved 2.07 Å; less sure, for a field in a slab, states deep in a bare slab's gap, a rearranged joined cell and a rearranged bare slab)"], "bonding": "shortest distance across 1.64 Å (Be–O, the film's atom first); contacts within 1.17 times their covalent radii and 0.7 Å of both atoms' shortest: Be–O 3.8 per nm² at 1.64 Å, O–La 5.7 per nm² at 2.39–2.46 Å, Be–Pd 1.9 per nm² at 2.71 Å", "structure": {"cell_A": [[5.611, 0.0, 0.0], [0.0, 9.444, 0.0], [0.0, 0.0, 57.6]], "symbols": "La O O Pd O O La Pd O O Pd La O O Pd La O O O O La Pd O O La Pd O O Pd La O O Pd La O O O O La Pd O O La Pd O O Pd La O O Pd La O O O O La Pd O O La Pd O O Pd La O O Pd La O O O O La Pd O O La Pd O O Pd La O O Pd O O La Be O O O O Be Be Be Be O O O O Be Be Be Be O O O O Be Be Be Be O O O O Be Be Be Be O O O O Be Be Be Be O O O O Be Be Be Be O O O O Be Be Be Be O O O O Be Be Be Be O O O O Be Be Be Be O O O O Be Be Be Be O O O O Be Be Be Be O O O O Be Be Be Be O O O O Be Be Be Be O O O O Be Be Be Be O O O O Be Be Be Be O O O O Be Be Be Be O O O O Be Be Be Be O O O O Be Be Be", "substrate_atoms": 90, "positions_from_the_learned_potential_A": [[5.61, 5.4, 7.16], [1.38, 3.66, 7.77], [4.24, 3.66, 7.77], [2.81, 5.02, 8.27], [4.23, 6.42, 8.67], [1.39, 6.42, 8.67], [2.8, 1.71, 9.0], [0.0, 3.33, 9.26], [4.15, 0.07, 9.69], [1.46, 0.06, 9.68], [5.61, 6.05, 10.15], [2.81, 7.79, 10.32], [1.37, 2.89, 10.66], [4.24, 2.89, 10.66], [2.8, 4.3, 11.03], [0.0, 0.68, 11.33], [4.18, 5.71, 11.53], [1.43, 5.71, 11.53], [1.45, 8.47, 12.53], [4.16, 8.47, 12.53], [5.61, 3.95, 12.65], [2.81, 0.45, 13.03], [4.25, 1.86, 13.41], [1.36, 1.86, 13.41], [2.81, 6.47, 13.64], [0.0, 8.09, 13.93], [4.21, 4.72, 14.38], [1.4, 4.72, 14.38], [0.0, 1.35, 14.83], [2.81, 2.97, 15.12], [1.36, 7.58, 15.35], [4.25, 7.58, 15.35], [2.81, 8.99, 15.73], [0.0, 5.46, 16.13], [4.17, 0.97, 16.24], [1.45, 0.97, 16.24], [1.45, 3.76, 17.24], [4.17, 3.76, 17.24], [0.0, 8.7, 17.35], [2.81, 5.18, 17.75], [4.25, 6.58, 18.14], [1.36, 6.58, 18.14], [2.81, 1.75, 18.36], [0.0, 3.37, 18.65], [4.21, 0.0, 19.1], [1.4, 0.0, 19.1], [0.0, 6.07, 19.55], [2.81, 7.7, 19.84], [1.36, 2.86, 20.07], [4.25, 2.86, 20.07], [2.81, 4.27, 20.45], [0.0, 0.74, 20.85], [4.17, 5.69, 20.96], [1.45, 5.69, 20.96], [1.45, 8.48, 21.96], [4.17, 8.48, 21.96], [0.0, 3.98, 22.07], [2.81, 0.45, 22.47], [4.25, 1.86, 22.86], [1.36, 1.86, 22.86], [2.81, 6.47, 23.08], [0.0, 8.09, 23.37], [4.21, 4.72, 23.82], [1.4, 4.72, 23.82], [0.0, 1.35, 24.28], [2.81, 2.97, 24.56], [1.36, 7.58, 24.79], [4.25, 7.58, 24.79], [2.81, 8.99, 25.17], [5.61, 5.53, 25.55], [4.18, 0.94, 25.68], [1.43, 0.94, 25.68], [1.45, 3.81, 26.57], [4.16, 3.81, 26.58], [0.0, 8.71, 27.03], [2.8, 5.2, 27.18], [4.23, 6.57, 27.67], [1.38, 6.57, 27.67], [2.81, 1.54, 27.82], [0.0, 3.4, 27.9], [4.16, 9.32, 28.65], [1.46, 9.32, 28.65], [5.61, 6.07, 29.05], [2.81, 7.76, 29.52], [1.45, 2.93, 29.24], [4.16, 2.93, 29.24], [2.81, 4.32, 29.79], [4.19, 5.65, 30.45], [1.43, 5.65, 30.45], [0.01, 3.57, 30.96], [0.0, 6.64, 50.44], [0.0, 5.16, 49.91], [4.32, 7.38, 49.92], [2.81, 5.09, 49.75], [1.3, 7.38, 49.91], [2.81, 8.22, 49.52], [4.1, 5.8, 49.29], [0.01, 8.34, 49.28], [1.52, 5.8, 49.29], [2.81, 8.2, 47.8], [4.22, 5.85, 47.67], [0.01, 8.21, 47.67], [1.41, 5.84, 47.67], [0.0, 5.06, 47.2], [4.21, 7.43, 47.19], [2.81, 5.07, 47.16], [1.41, 7.43, 47.19], [0.0, 5.08, 45.55], [4.21, 7.44, 45.55], [2.81, 5.08, 45.55], [1.41, 7.44, 45.55], [2.81, 8.22, 45.03], [4.21, 5.86, 45.03], [0.01, 8.22, 45.03], [1.41, 5.86, 45.03], [2.81, 8.21, 43.38], [4.21, 5.85, 43.38], [0.01, 8.21, 43.38], [1.41, 5.85, 43.38], [0.0, 5.07, 42.87], [4.21, 7.43, 42.87], [2.81, 5.07, 42.87], [1.41, 7.43, 42.87], [0.0, 5.08, 41.22], [4.21, 7.44, 41.22], [2.81, 5.08, 41.22], [1.41, 7.44, 41.22], [2.81, 8.22, 40.7], [4.21, 5.86, 40.7], [0.01, 8.22, 40.7], [1.41, 5.86, 40.7], [2.81, 8.21, 39.06], [4.21, 5.85, 39.06], [0.01, 8.21, 39.06], [1.41, 5.85, 39.06], [0.0, 5.07, 38.54], [4.21, 7.43, 38.54], [2.81, 5.07, 38.54], [1.41, 7.43, 38.54], [0.0, 5.08, 36.89], [4.21, 7.44, 36.89], [2.81, 5.08, 36.89], [1.41, 7.44, 36.89], [2.81, 8.22, 36.38], [4.21, 5.86, 36.38], [0.01, 8.22, 36.38], [1.41, 5.86, 36.38], [2.81, 8.19, 34.72], [4.21, 5.86, 34.74], [0.01, 8.21, 34.7], [1.42, 5.86, 34.74], [0.01, 5.1, 34.2], [4.18, 7.42, 34.14], [2.81, 5.13, 34.26], [1.45, 7.42, 34.14], [0.01, 5.2, 32.63], [4.29, 7.43, 32.52], [2.81, 5.09, 32.62], [1.33, 7.43, 32.52], [4.23, 5.93, 32.09], [0.0, 8.18, 32.41], [1.39, 5.93, 32.09], [2.81, 1.92, 50.44], [2.81, 0.44, 49.91], [1.52, 2.66, 49.92], [0.0, 0.37, 49.75], [4.1, 2.66, 49.91], [0.01, 3.5, 49.52], [1.3, 1.08, 49.29], [2.81, 3.62, 49.28], [4.32, 1.08, 49.29], [0.01, 3.48, 47.8], [1.41, 1.12, 47.67], [2.81, 3.48, 47.67], [4.21, 1.12, 47.67], [2.81, 0.34, 47.2], [1.41, 2.71, 47.19], [0.0, 0.35, 47.16], [4.21, 2.71, 47.19], [2.81, 0.36, 45.55], [1.41, 2.72, 45.55], [0.0, 0.36, 45.55], [4.21, 2.72, 45.55], [0.01, 3.5, 45.03], [1.41, 1.13, 45.03], [2.81, 3.5, 45.03], [4.21, 1.13, 45.03], [0.01, 3.48, 43.38], [1.41, 1.12, 43.38], [2.81, 3.48, 43.38], [4.21, 1.12, 43.38], [2.81, 0.35, 42.87], [1.41, 2.71, 42.87], [0.0, 0.35, 42.87], [4.21, 2.71, 42.87], [2.81, 0.36, 41.22], [1.41, 2.72, 41.22], [0.0, 0.36, 41.22], [4.21, 2.72, 41.22], [0.01, 3.5, 40.7], [1.41, 1.13, 40.7], [2.81, 3.5, 40.7], [4.21, 1.13, 40.7], [0.01, 3.48, 39.06], [1.41, 1.12, 39.06], [2.81, 3.48, 39.06], [4.21, 1.12, 39.06], [2.81, 0.35, 38.54], [1.41, 2.71, 38.54], [0.0, 0.35, 38.54], [4.21, 2.71, 38.54], [2.81, 0.36, 36.89], [1.41, 2.72, 36.89], [0.0, 0.36, 36.89], [4.21, 2.72, 36.89], [0.01, 3.5, 36.38], [1.41, 1.13, 36.38], [2.81, 3.5, 36.38], [4.21, 1.13, 36.38], [0.01, 3.49, 34.73], [1.4, 1.11, 34.7], [2.81, 3.49, 34.71], [4.22, 1.11, 34.7], [2.81, 0.26, 34.2], [1.38, 2.73, 34.25], [0.01, 0.32, 34.32], [4.24, 2.73, 34.25], [2.81, 0.4, 32.58], [1.5, 2.65, 32.6], [0.01, 0.38, 32.53], [4.12, 2.65, 32.6], [1.46, 1.08, 32.51], [2.81, 3.5, 32.48], [4.16, 1.08, 32.5]], "relaxed_positions_A": [[5.61, 5.4, 7.16], [1.38, 3.66, 7.77], [4.24, 3.66, 7.77], [2.81, 5.02, 8.27], [4.23, 6.42, 8.67], [1.39, 6.42, 8.67], [2.8, 1.71, 9.0], [0.0, 3.33, 9.26], [4.15, 0.07, 9.69], [1.46, 0.06, 9.68], [5.61, 6.05, 10.15], [2.81, 7.79, 10.32], [1.37, 2.89, 10.66], [4.24, 2.89, 10.66], [2.8, 4.3, 11.03], [0.0, 0.68, 11.33], [4.18, 5.71, 11.53], [1.43, 5.71, 11.53], [1.45, 8.47, 12.53], [4.16, 8.47, 12.53], [5.61, 3.95, 12.65], [2.81, 0.45, 13.03], [4.25, 1.86, 13.41], [1.36, 1.86, 13.41], [2.81, 6.47, 13.64], [0.0, 8.09, 13.93], [4.21, 4.72, 14.38], [1.4, 4.72, 14.38], [0.0, 1.35, 14.83], [2.81, 2.97, 15.12], [1.36, 7.58, 15.35], [4.25, 7.58, 15.35], [2.81, 8.99, 15.73], [0.0, 5.46, 16.13], [4.17, 0.97, 16.24], [1.45, 0.97, 16.24], [1.45, 3.76, 17.24], [4.17, 3.76, 17.24], [0.0, 8.7, 17.35], [2.81, 5.18, 17.75], [4.25, 6.58, 18.14], [1.36, 6.58, 18.14], [2.81, 1.75, 18.36], [0.0, 3.37, 18.65], [4.21, 0.0, 19.1], [1.4, 0.0, 19.1], [0.0, 6.07, 19.55], [2.81, 7.7, 19.84], [1.36, 2.86, 20.07], [4.25, 2.86, 20.07], [2.81, 4.27, 20.45], [0.0, 0.74, 20.85], [4.17, 5.69, 20.96], [1.45, 5.69, 20.96], [1.45, 8.48, 21.96], [4.17, 8.48, 21.96], [0.0, 3.98, 22.07], [2.81, 0.45, 22.47], [4.25, 1.86, 22.86], [1.36, 1.86, 22.86], [2.81, 6.47, 23.08], [0.0, 8.09, 23.37], [4.21, 4.72, 23.82], [1.4, 4.72, 23.82], [0.0, 1.35, 24.28], [2.81, 2.97, 24.56], [1.36, 7.58, 24.79], [4.25, 7.58, 24.79], [2.81, 8.99, 25.17], [5.61, 5.53, 25.52], [4.18, 0.95, 25.69], [1.43, 0.95, 25.69], [1.45, 3.81, 26.6], [4.16, 3.81, 26.6], [0.0, 8.71, 26.94], [2.81, 5.19, 27.2], [4.24, 6.58, 27.67], [1.38, 6.58, 27.67], [2.81, 1.56, 27.78], [0.0, 3.41, 27.92], [4.16, 9.34, 28.62], [1.45, 9.34, 28.62], [5.61, 6.09, 29.05], [2.81, 7.76, 29.4], [1.46, 2.93, 29.28], [4.15, 2.93, 29.28], [2.81, 4.32, 29.83], [4.2, 5.67, 30.49], [1.42, 5.67, 30.49], [0.0, 3.59, 30.93], [-0.0, 6.65, 50.49], [0.0, 5.18, 49.97], [4.32, 7.39, 49.97], [2.81, 5.1, 49.8], [1.29, 7.39, 49.97], [2.81, 8.24, 49.57], [4.1, 5.82, 49.34], [0.0, 8.35, 49.34], [1.51, 5.82, 49.34], [2.81, 8.22, 47.86], [4.21, 5.86, 47.73], [0.0, 8.22, 47.73], [1.4, 5.86, 47.73], [0.0, 5.08, 47.25], [4.21, 7.45, 47.25], [2.81, 5.08, 47.22], [1.41, 7.44, 47.25], [0.0, 5.09, 45.6], [4.21, 7.46, 45.6], [2.81, 5.09, 45.6], [1.41, 7.46, 45.6], [2.81, 8.23, 45.09], [4.21, 5.87, 45.09], [0.0, 8.23, 45.09], [1.41, 5.87, 45.09], [2.81, 8.22, 43.44], [4.21, 5.86, 43.44], [0.0, 8.22, 43.44], [1.41, 5.86, 43.44], [0.0, 5.08, 42.92], [4.21, 7.44, 42.92], [2.81, 5.08, 42.92], [1.41, 7.44, 42.92], [0.0, 5.09, 41.27], [4.21, 7.46, 41.27], [2.81, 5.09, 41.27], [1.41, 7.46, 41.27], [2.81, 8.23, 40.76], [4.21, 5.87, 40.76], [0.0, 8.23, 40.76], [1.41, 5.87, 40.76], [2.81, 8.22, 39.11], [4.21, 5.86, 39.11], [0.0, 8.22, 39.11], [1.41, 5.86, 39.11], [0.0, 5.08, 38.6], [4.21, 7.44, 38.6], [2.81, 5.08, 38.6], [1.41, 7.44, 38.6], [0.0, 5.09, 36.95], [4.21, 7.46, 36.95], [2.81, 5.09, 36.95], [1.41, 7.46, 36.95], [2.81, 8.23, 36.43], [4.21, 5.87, 36.43], [0.0, 8.23, 36.43], [1.41, 5.87, 36.43], [2.81, 8.21, 34.79], [4.2, 5.87, 34.81], [0.0, 8.24, 34.78], [1.42, 5.87, 34.81], [0.0, 5.12, 34.24], [4.18, 7.43, 34.19], [2.81, 5.13, 34.3], [1.44, 7.43, 34.19], [0.0, 5.22, 32.68], [4.29, 7.45, 32.6], [2.81, 5.09, 32.68], [1.33, 7.45, 32.6], [4.24, 5.94, 32.11], [0.0, 8.18, 32.43], [1.38, 5.94, 32.11], [2.8, 1.93, 50.49], [2.81, 0.46, 49.97], [1.51, 2.67, 49.97], [0.0, 0.38, 49.8], [4.1, 2.67, 49.97], [0.0, 3.52, 49.57], [1.3, 1.1, 49.34], [2.81, 3.63, 49.34], [4.32, 1.1, 49.34], [0.0, 3.5, 47.86], [1.41, 1.14, 47.73], [2.81, 3.5, 47.73], [4.21, 1.14, 47.73], [2.81, 0.36, 47.25], [1.4, 2.72, 47.25], [0.0, 0.36, 47.22], [4.21, 2.72, 47.25], [2.81, 0.37, 45.6], [1.41, 2.73, 45.6], [0.0, 0.37, 45.6], [4.21, 2.73, 45.6], [0.0, 3.51, 45.09], [1.41, 1.15, 45.09], [2.81, 3.51, 45.09], [4.21, 1.15, 45.09], [0.0, 3.5, 43.44], [1.41, 1.14, 43.44], [2.81, 3.5, 43.44], [4.21, 1.14, 43.44], [2.81, 0.36, 42.92], [1.41, 2.72, 42.92], [0.0, 0.36, 42.92], [4.21, 2.72, 42.92], [2.81, 0.37, 41.27], [1.41, 2.73, 41.27], [0.0, 0.37, 41.27], [4.21, 2.73, 41.27], [0.0, 3.51, 40.76], [1.41, 1.15, 40.76], [2.81, 3.51, 40.76], [4.21, 1.15, 40.76], [0.0, 3.5, 39.11], [1.41, 1.14, 39.11], [2.81, 3.5, 39.11], [4.21, 1.14, 39.11], [2.81, 0.36, 38.6], [1.41, 2.72, 38.6], [0.0, 0.36, 38.6], [4.21, 2.72, 38.6], [2.81, 0.37, 36.95], [1.41, 2.73, 36.95], [0.0, 0.37, 36.95], [4.21, 2.73, 36.95], [0.0, 3.51, 36.43], [1.41, 1.15, 36.43], [2.81, 3.51, 36.43], [4.21, 1.15, 36.43], [0.0, 3.5, 34.79], [1.4, 1.13, 34.78], [2.81, 3.5, 34.8], [4.22, 1.13, 34.78], [2.81, 0.28, 34.25], [1.39, 2.75, 34.28], [0.0, 0.34, 34.35], [4.23, 2.75, 34.28], [2.81, 0.41, 32.65], [1.5, 2.66, 32.65], [0.0, 0.39, 32.6], [4.11, 2.66, 32.65], [1.47, 1.1, 32.51], [2.81, 3.52, 32.42], [4.15, 1.1, 32.51]], "largest_force_eV_per_A": 0.052}, "notes_on_the_results": {"warnings": ["The slab of BeO carries a field, by which its levels are put 1.68 eV higher at the interface than in its middle. The values are less sure for that.", "Alone, the slab of BeO has states deep in its gap, as a face that isn't fully reconstructed does. Its bare levels, the dipole and the work may therefore be far from a real surface's, and so may the line-up where the crystals hardly bond."]}, "run_times": ["structure search with the learned potential PET-MAD and D3 (234 atoms): 566 s on 16 vCPUs (Intel Xeon).", "r²SCAN+rVV10 potentials and edges of a bulk crystal in our DFT code, 2 runs (4 to 18 atoms): 3 to 8 s each on 16 vCPUs (AMD EPYC).", "HSE06 band edges of a bulk crystal in our DFT code, 2 runs (4 to 18 atoms): 4 to 20 s each on 16 vCPUs (AMD EPYC, Intel Xeon).", "r²SCAN+rVV10 relaxation of a slab in our DFT code, 2 runs (234 atoms): 2,055 to 2,492 s each on 16 vCPUs (Intel Xeon).", "r²SCAN+rVV10 single point of a slab in our DFT code, 7 runs (90 to 234 atoms): 64 to 431 s each on 16 vCPUs (AMD EPYC, Intel Xeon).", "r²SCAN+rVV10 relaxation of a slab in our DFT code, 5 runs (90 to 234 atoms): 65 to 1,145 s each on 16 vCPUs (AMD EPYC, Intel Xeon)."]}